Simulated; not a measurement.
{"formula": "Ca5Rh2Ag", "space_group": "I4/mcm", "property": "plasma frequency and Fermi velocity", "method": {"name": "r²SCAN", "program": "The DFT code and BoltzTraP2 26.3.1", "known_error": "In our tests on 28 metals, its plasma frequencies missed the measured ones by 13% in the median and were mostly too high, most of all in the magnets Fe and FeSn, at 1.7 and 2.6 times the measured."}, "notes": ["BoltzTraP2 interpolated the bands from 148 irreducible k-points. The sums over the Fermi surface are at 300 K, without spin–orbit coupling. The plasma frequency is Drude's, unscreened. All electrons are taken to have one mean free path λ, which isn't calculated. Correlations that make electrons heavier are left out."], "values": {"plasma_frequency_eV": 2.33, "rms_fermi_velocity_1e5_m_per_s": 3.39, "resistivity_times_mean_free_path_1e-16_ohm_m2": 32.9, "lowest_plasma_frequency_eV": 2.32, "highest_plasma_frequency_eV": 2.35, "resistivity_times_mean_free_path_along_best_axis_1e-16_ohm_m2": 31.1, "resistivity_times_mean_free_path_along_worst_axis_1e-16_ohm_m2": 33.9}, "structure": {"cell": {"a": 7.724, "c": 14.189}, "sites": [["Ca", "4c", 0, 0, 0], ["Ca", "16l", 0.1678, 0.6678, 0.1335], ["Rh", "8h", 0.3766, 0.8766, 0], ["Ag", "4a", 0, 0, 0.25]], "relaxed_in": "r²SCAN", "starting_structure": "a guess, made by putting other elements into another crystal's structure, and relaxing or resizing it with learned potentials"}, "ground_state": {"method": "r²SCAN", "program": "dft", "energy_above_hull_meV_per_atom": 0, "magnetic_order": "none"}, "notes_on_the_results": {"notes": ["The plasma frequency is 2.32 eV in the ab plane and 2.35 along c, with a root mean square of 2.33. On their own k-mesh, these sums have 0.48 states per eV and atom at the Fermi level.", "The resistivity times λ is 33.9 × 10⁻¹⁶ Ω m² in the ab plane and 31.1 along c, with a harmonic mean of 32.9."]}, "run_times": {"this_property": ["r²SCAN single point with band energies, 5 runs (16 atoms, 5×5×5 k-mesh): from 12 s (bands at 27 k-points) to 37 s (bands at 320 k-points) on 16 vCPUs (AMD EPYC), summing to 1.9 min.", "BoltzTraP2, band interpolation and Boltzmann transport, 3 runs (16 atoms, 7 bands): from 2 s (27 irreducible k-points) to 2 s (148 irreducible k-points) on 4 vCPUs (Intel Xeon), summing to 6 s.", "Together these used 31 vCPU-minutes."]}}